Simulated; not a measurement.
{"formula": "Ag6SbO6", "space_group": "P-31c", "property": "orbital make-up of the electronic states", "method": {"name": "r²SCAN, with Löwdin's projections of the states", "program": "our DFT code", "known_error": "In our tests on 61 crystals, our DFT code and VASP agreed within 0.05 eV on a centre and 1 point on a share nine times in ten, but another choice of orbitals often changes a share by 10 to 60% of itself, and typically moves a centre by 0.1 eV, or by 0.3 for an early metal's d and 0.7 for a metal's p."}, "notes": ["Our DFT code projects the states on free atoms' orbitals, made orthogonal by Löwdin's method, and our own script averages over energy, so counts and shares are approximate.", "A shell's centre is the mean energy of the middle 80% of its filled states, over all its element's atoms, and its marks are the means around their 10% and 90% points. Its count includes its share of the bonds, so a formally empty shell has one too.", "What a shell has below the lowest energy that is counted, as in the 2s bands of N, O and F, is left out, so its count can be short.", "Energies are from the Fermi level, and states are counted down to −12 eV, or −17 for Sb 5s. A shell may have gaps between its marks, so its centre is a mean and needn't be a level. Weight in a distant band can pull a mark far out, and the centre too.", "Densities of states are of both spins, and are converged to about 5%, except beside narrow peaks and in dips. Those at the Fermi level are averaged over about 0.1 eV, so beside a steep edge they take in its tail.", "The rest of the states lies in shells that aren't named, such as most elements' outer s, or in no orbital, as between the atoms. Most metals' empty p shells aren't projected on, so their neighbours' counts and shares take in part of that weight.", "These states are calculated without spin–orbit coupling, which would split Sb 5p.", "The remaining notes are on the crystal's structure and ground state.", "Without a U, r²SCAN can turn an insulating oxide or halide with moments into a metal.", "r²SCAN can give a metal moments that are too large, or that the real one lacks, and can choose the wrong order."], "caution": "The crystal's structure or ground state is in some doubt; see the notes after the results.", "values": {"filled_shells": {"Ag 4d": {"electrons_per_atom": 9.7, "centre_eV": -3.22, "lower_mark_eV": -5.0, "upper_mark_eV": -1.4}, "Sb 5s": {"electrons_per_atom": 0.7, "centre_eV": -8.96, "lower_mark_eV": -9.2, "upper_mark_eV": -5.7}, "Sb 5p": {"electrons_per_atom": 1.1, "centre_eV": -5.61, "lower_mark_eV": -6.6, "upper_mark_eV": -1.9}, "O 2p": {"electrons_per_atom": 5.1, "centre_eV": -3.72, "lower_mark_eV": -6.4, "upper_mark_eV": -0.9}}, "states_at_the_fermi_level_per_eV_per_atom": 0.34, "mean_states_per_eV_per_atom_in_ranges_from_the_fermi_level": {"−1.5 to 0 eV": 0.7, "−0.3 to 0 eV": 0.41, "0 to 0.3 eV": 0.24, "0 to 1.5 eV": 0.089}, "shares_at_the_fermi_level_percent": {"O 2p": 50, "Ag 4d": 44, "Sb 5p": 1, "the rest": 4}, "states_at_the_fermi_level_per_eV_per_atom_of_its_element": {"Ag 4d": 0.33, "Sb 5s": 0.006, "Sb 5p": 0.028, "O 2p": 0.37}}, "structure": {"cell": {"a": 5.872, "c": 12.334}, "sites": [["Ag", "2c", "1/3", "2/3", 0.25], ["Ag", "4e", 0, 0, 0.1188], ["Ag", "6g", 0.5, 0, 0], ["Sb", "2d", "2/3", "1/3", 0.25], ["O", "12i", 0.0412, 0.3958, 0.6583]], "relaxed_in": "r²SCAN", "starting_structure": "a guess, made by putting other elements into another crystal's structure, and relaxing or resizing it with learned potentials"}, "ground_state": {"method": "r²SCAN", "program": "our DFT code", "energy_above_hull_meV_per_atom": 0, "magnetic_order": "ferromagnetic", "kind_of_order_is_decided_in_this_method": false}, "notes_on_the_results": {"notes": ["Within 1.5 eV of the Fermi level the density of states, per eV and atom and averaged over about 0.1 eV, is highest (1.01) at −1.25 eV. Within 1.5 eV of the Fermi level it is lowest (0.020) at +0.55 eV.", "The remaining notes are on the crystal's structure and ground state.", "The magnetic order is undecided, since the lowest states are too close to rank with confidence.", "The Ag ions lie on a symmetry axis and, by a rough count from the net moment, may have their d level partly filled. Uniform strains that split it led to no clearly lower state, but no run started from a Jahn–Teller distortion that alternates from ion to ion. So r²SCAN could have missed a gap that needs such a distortion, or an order of the orbitals or charges."]}, "run_times": {"this_property": ["Our DFT code, r²SCAN single point with density of states (26 atoms, 147 k-points, 1,014-point k-mesh for the density of states, spin-polarised): 3.0 min on 16 vCPUs (Intel Xeon)."]}}